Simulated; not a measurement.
{"material": "I-42d CdSnP₂(101) on F-43m SiC(110)", "family": "junctions of semiconductors and insulators", "design": {"substrate": "SiC", "film": "CdSnP2", "fit": 1}, "method": "One abrupt interface between two stoichiometric slabs in vacuum, at 0 K, with the film strained to the substrate. Indices are on the axes of each space group's standard setting. Each crystal was relaxed beforehand in r²SCAN+rVV10 in VASP. The learned potential PET-MAD ranked its faces and endings, and with D3 chose the arrangement, and but for magnetic metals and some other magnets set the film's thinning and inner displacements and each slab's far face, which DFT holds as they are. r²SCAN+rVV10 in our DFT code (PAW, 480 eV, dipole correction) relaxed up to 6 Å on each side of the interface, and the same atoms of each slab alone, for up to three pairs of endings. The values are those of the pair with the highest work of separation less the cost of its two cuts, which is the potential's less what the bare slabs gain in DFT. Band edges are those of the unstrained bulk crystals in HSE06, plus any spin–orbit shift from r²SCAN in VASP, lined up by the atoms' potentials in each slab's middle, and followed to the interface along any field there.", "check_against_measurements": {"summary": "The valence offsets were compared with published measurements on 103 pairs, whatever face was measured, and the conduction offsets on 40, many of them derived from measured gaps. They were 0.91 and 0.93 eV off (root mean square). Half of the valence offsets were within 0.38 eV, but 19 missed by over 1 eV, and the worst by 3.9 eV. Sorted afterwards, those with a face that is said to be made neutral by a partly filled plane, or with a warning of a field, did no better than predicting no change, and those with a gap of over 6 eV were about 1.2 eV off. The work and the dipole are unchecked. About a fifth of the library was added after this comparison: most of its magnets, ordered alloys and semimetals, every crystal of over 24 atoms, and those with Pr, Nd or a noble gas.", "properties": {"valence offset": {"bar": "missed, with a mean error in a change of 0.92 eV, against a bar of 0.35 and 1.76 for predicting no change", "least_change_taken_as_resolved": "0.95 eV"}, "conduction offset": {"bar": "missed, with a mean error in a change of 0.70 eV, against a bar of 0.35 and 1.42 for predicting no change", "least_change_taken_as_resolved": "0.95 eV"}}}, "known_limit": "Our DFT code often warns that a k-mesh, which is shifted off Γ, lacks the crystal's symmetry. For 107 bulk crystals with that warning, the HSE06 gaps were within 0.1 eV of VASP's. Its effect on the slabs is untested.", "warnings": ["Nothing tests how far the two crystals would react in time, or whether this interface could be grown. Other faces, endings or oxygen contents can give very different values."], "caution": "Some of these results are doubtful; see the notes after them.", "substrate": {"formula": "SiC", "space_group": "F-43m", "lattice_lengths_A": [4.35, 4.35, 4.35], "face": "(110)", "cells_in_the_ending": 1, "outer_planes_before_relaxing": "SiC, SiC at 1.5 Å", "on_the_relaxed_bare_face": "each element's outermost atom lies at a depth of 0.0 Å for C and 0.2 Å for Si", "hse06_gap_eV": 2.22, "r2scan_rvv10_gap_without_spin_orbit_coupling_eV": 1.68, "spin_orbit_coupling_included": false, "bare_ionisation_energy_eV": 6.72, "bare_electron_affinity_eV": 4.49}, "film": {"formula": "CdSnP2", "space_group": "I-42d", "lattice_lengths_A": [5.911, 5.911, 11.564], "face": "(101)", "cells_in_the_ending": 2, "outer_planes_before_relaxing": "P, Cd₂ at 0.7 Å, P₂ at 1.4 Å, Sn₂ at 2.0 Å", "on_the_relaxed_bare_face": "each element's outermost atom lies at a depth of 0.0 Å for P, 0.9 Å for Cd and 1.5 Å for Sn", "note": "The lattice lengths are the unstrained crystal's, and the bare levels the strained film's.", "hse06_gap_eV": 1.2, "r2scan_rvv10_gap_without_spin_orbit_coupling_eV": 0.82, "spin_orbit_coupling_included": true, "bare_ionisation_energy_eV": 5.52, "bare_electron_affinity_eV": 4.32}, "fit": "2 cells of CdSnP₂(101) on 6 of SiC(110), with [010] along [1-10], in 80.3 Å² and 224 atoms; the film is strained by +4.1% and +0.5% in the plane and −2.1% along its normal", "values": {"valence_offset_eV": 1.35, "conduction_offset_eV": 0.33, "work_of_separation_J_per_m2": 1.97, "shortest_distance_across_A": 1.84, "interface_dipole_eV": 0.16, "alignment": "staggered (type II), with the lower conduction edge in SiC and the higher valence edge in CdSnP₂"}, "standard_errors": {}, "definitions": {"valence_offset_eV": "The film's valence edge less the substrate's.", "conduction_offset_eV": "The film's conduction edge less the substrate's.", "work_of_separation_J_per_m2": "The energy to part the interface into two relaxed slabs, with the film still strained.", "shortest_distance_across_A": "The shortest distance between an atom of the substrate and one of the film.", "interface_dipole_eV": "How far joining raises the film's levels against the substrate's, from where a common vacuum level puts them."}, "search": ["the learned potential PET-MAD, with D3's dispersion, relaxed 32 placings of 2 pairs of endings, and has a work of separation of 1.81 J/m² for this one", "SiC ends, before relaxing and in one cell of its face, in SiC, SiC at 1.5 Å", "CdSnP₂(101) is made neutral by a partly filled outer plane, and ends, before relaxing and in 2 cells of its face, in P, Cd₂ at 0.7 Å, P₂ at 1.4 Å, Sn₂ at 2.0 Å"], "other_endings": ["in the same DFT with CdSnP₂ ending in Cd, P at 0.7 Å, Cd at 1.3 Å, P₂ at 2.0 Å, which ranks 0.71 J/m² behind: valence offset +0.85 eV, conduction offset −0.17 eV, dipole −0.39 eV and work of separation 1.04 J/m², with a bare ionisation energy of 5.48 eV for CdSnP₂ and P–Si nearest across (its joined cell's furthest atom, of Cd, moved 1.64 Å; less sure, for a rearranged joined cell)"], "bonding": "shortest distance across 1.84 Å (P–C, the film's atom first); contacts within 1.17 times their covalent radii and 0.7 Å of both atoms' shortest: P–C 2.5 per nm² at 1.84–1.88 Å, Cd–C 2.5 per nm² at 2.23–2.43 Å, P–Si 2.5 per nm² at 2.27–2.35 Å, Sn–C 1.2 per nm² at 2.28 Å, Sn–Si 2.5 per nm² at 2.64–2.82 Å", "structure": {"cell_A": [[6.152, 0.0, 0.0], [0.0, 13.051, 0.0], [0.0, 0.0, 57.6]], "symbols": "Si C Si C Si C Si C Si C Si C Si C Si C Si C Si C Si C Si C Si C Si C Si C Si C Si C Si C Si C Si C Si C Si C Si C Si C Si C Si C Si C Si C Si C Si C Si C Si C Si C Si C Si C Si C Si C Si C Si C Si C Si C Si C Si C Si C Si C Si C Si C Si C Si C Si C Si C Si C Si C Si C Si C Si C Si C Si C Si C Si C Si C Si C Si C Si C Si C Si C Si C Si C Si C Si C Si C Si C P Cd Cd P P Sn Sn P P Sn Sn P P Cd Cd P P Cd Cd P P Sn Sn P P Sn Sn P P Cd Cd P P Cd Cd P P Sn Sn P P Sn Sn P P Cd Cd P P Cd Cd P P Sn Sn P P Sn Sn P P Cd Cd P P Cd Cd P P Sn Sn P P Sn Sn P P Cd Cd P", "substrate_atoms": 144, "positions_from_the_learned_potential_A": [[1.53, 1.95, 7.5], [6.15, 1.13, 7.27], [6.15, 0.0, 8.74], [1.54, 3.29, 8.77], [1.54, 2.17, 10.34], [6.15, 1.08, 10.32], [6.15, 0.0, 11.86], [1.54, 3.27, 11.86], [1.54, 2.18, 13.4], [0.0, 1.09, 13.4], [0.0, 0.0, 14.94], [1.54, 3.26, 14.94], [1.54, 2.18, 16.47], [0.0, 1.09, 16.47], [0.0, 0.0, 18.01], [1.54, 3.26, 18.01], [1.54, 2.16, 19.53], [6.15, 1.08, 19.54], [6.15, 13.04, 21.07], [1.53, 3.27, 21.05], [1.52, 2.17, 22.58], [6.11, 1.14, 22.57], [6.12, 0.02, 24.07], [1.52, 3.2, 24.12], [1.53, 6.3, 7.5], [6.15, 5.48, 7.27], [6.15, 4.35, 8.74], [1.54, 7.64, 8.77], [1.54, 6.52, 10.34], [6.15, 5.43, 10.32], [6.15, 4.35, 11.86], [1.54, 7.62, 11.86], [1.54, 6.53, 13.4], [0.0, 5.44, 13.4], [0.0, 4.35, 14.94], [1.54, 7.61, 14.94], [1.54, 6.53, 16.47], [0.0, 5.44, 16.47], [0.0, 4.35, 18.01], [1.54, 7.61, 18.01], [1.54, 6.53, 19.53], [0.0, 5.46, 19.55], [0.0, 4.34, 21.05], [1.54, 7.62, 21.09], [1.56, 6.45, 22.54], [6.14, 5.4, 22.66], [0.01, 4.23, 24.13], [1.63, 7.44, 24.14], [1.53, 10.65, 7.5], [6.15, 9.83, 7.27], [6.15, 8.7, 8.74], [1.54, 11.99, 8.77], [1.54, 10.87, 10.34], [6.15, 9.79, 10.32], [6.15, 8.7, 11.86], [1.54, 11.97, 11.86], [1.54, 10.88, 13.4], [0.0, 9.79, 13.4], [0.0, 8.7, 14.94], [1.54, 11.96, 14.94], [1.54, 10.88, 16.47], [0.0, 9.79, 16.47], [0.0, 8.7, 18.01], [1.54, 11.96, 18.01], [1.54, 10.88, 19.56], [0.0, 9.79, 19.56], [0.01, 8.71, 21.09], [1.54, 11.96, 21.11], [1.56, 10.98, 22.74], [0.06, 9.8, 22.73], [0.06, 8.42, 23.96], [1.55, 12.22, 24.17], [4.61, 1.95, 7.5], [3.07, 1.13, 7.27], [3.08, 0.0, 8.74], [4.61, 3.29, 8.77], [4.61, 2.17, 10.34], [3.07, 1.08, 10.32], [3.08, 0.0, 11.86], [4.61, 3.27, 11.86], [4.61, 2.18, 13.4], [3.08, 1.09, 13.4], [3.08, 0.0, 14.94], [4.61, 3.26, 14.94], [4.61, 2.18, 16.47], [3.08, 1.09, 16.47], [3.08, 0.0, 18.01], [4.61, 3.26, 18.01], [4.62, 2.16, 19.52], [3.08, 1.08, 19.54], [3.08, 13.04, 21.07], [4.62, 3.29, 21.03], [4.59, 2.21, 22.53], [3.08, 1.14, 22.54], [3.12, 0.09, 24.05], [4.55, 3.27, 24.17], [4.61, 6.3, 7.5], [3.07, 5.48, 7.27], [3.08, 4.35, 8.74], [4.61, 7.64, 8.77], [4.61, 6.52, 10.34], [3.07, 5.43, 10.32], [3.08, 4.35, 11.86], [4.61, 7.62, 11.86], [4.61, 6.53, 13.4], [3.08, 5.44, 13.4], [3.08, 4.35, 14.94], [4.61, 7.61, 14.94], [4.61, 6.53, 16.47], [3.08, 5.44, 16.47], [3.08, 4.35, 18.01], [4.61, 7.61, 18.01], [4.62, 6.54, 19.55], [3.08, 5.46, 19.53], [3.08, 4.34, 21.02], [4.62, 7.63, 21.11], [4.61, 6.5, 22.63], [3.09, 5.4, 22.56], [2.95, 4.34, 24.1], [4.63, 7.64, 24.12], [4.61, 10.65, 7.5], [3.07, 9.83, 7.27], [3.08, 8.7, 8.74], [4.61, 11.99, 8.77], [4.61, 10.87, 10.34], [3.07, 9.79, 10.32], [3.08, 8.7, 11.86], [4.61, 11.97, 11.86], [4.61, 10.88, 13.4], [3.08, 9.79, 13.4], [3.08, 8.7, 14.94], [4.61, 11.96, 14.94], [4.61, 10.88, 16.47], [3.08, 9.79, 16.47], [3.08, 8.7, 18.01], [4.61, 11.96, 18.01], [4.61, 10.87, 19.56], [3.07, 9.79, 19.56], [3.07, 8.72, 21.11], [4.62, 11.93, 21.14], [4.62, 10.85, 22.73], [3.06, 9.82, 22.69], [3.08, 8.65, 24.12], [4.6, 12.02, 24.23], [5.79, 12.9, 50.33], [0.49, 10.72, 49.41], [3.94, 3.56, 49.01], [5.5, 8.45, 49.3], [2.24, 1.78, 49.31], [1.15, 6.66, 48.83], [4.04, 0.02, 48.6], [2.61, 11.08, 47.94], [5.79, 4.7, 47.87], [4.07, 9.08, 47.33], [0.93, 2.57, 47.27], [2.48, 7.22, 46.67], [5.54, 0.67, 46.61], [4.01, 5.29, 46.0], [0.98, 11.74, 46.01], [5.52, 9.82, 45.36], [2.44, 3.29, 45.36], [0.96, 7.89, 44.71], [4.04, 1.37, 44.71], [5.6, 5.9, 44.04], [2.52, 12.42, 44.04], [0.96, 3.95, 43.43], [4.04, 10.47, 43.43], [2.59, 8.49, 42.79], [5.66, 1.97, 42.79], [4.03, 6.51, 42.15], [0.96, 13.04, 42.15], [2.52, 4.56, 41.53], [5.6, 11.09, 41.53], [4.04, 2.57, 40.86], [0.96, 9.09, 40.86], [5.52, 7.14, 40.21], [2.45, 0.62, 40.21], [0.96, 5.19, 39.56], [4.04, 11.71, 39.56], [5.6, 3.19, 38.89], [2.52, 9.72, 38.89], [0.96, 1.24, 38.27], [4.04, 7.77, 38.27], [2.59, 5.79, 37.64], [5.66, 12.31, 37.64], [4.03, 3.81, 37.0], [0.96, 10.33, 37.0], [2.52, 1.86, 36.38], [5.6, 8.38, 36.38], [4.04, 12.91, 35.71], [0.96, 6.39, 35.71], [5.52, 4.44, 35.06], [2.45, 10.96, 35.06], [0.96, 2.48, 34.41], [4.04, 9.01, 34.41], [5.6, 0.49, 33.74], [2.52, 7.01, 33.74], [0.96, 11.59, 33.12], [4.04, 5.07, 33.12], [2.59, 3.08, 32.49], [5.66, 9.61, 32.49], [4.03, 1.1, 31.85], [0.96, 7.63, 31.85], [2.52, 12.21, 31.23], [5.6, 5.68, 31.23], [4.04, 10.21, 30.56], [0.96, 3.68, 30.56], [5.54, 1.75, 29.87], [2.48, 8.32, 29.94], [0.88, 12.77, 29.36], [3.74, 6.15, 29.47], [5.57, 10.88, 28.48], [2.45, 4.18, 28.43], [1.01, 8.98, 28.0], [4.0, 2.22, 27.92], [2.5, 0.25, 27.46], [5.89, 6.83, 28.1], [4.14, 11.53, 26.44], [0.48, 4.85, 26.79], [2.82, 9.45, 26.22], [4.59, 1.81, 25.32], [4.24, 7.26, 26.4], [1.28, 1.79, 25.89], [2.19, 6.13, 25.43]], "relaxed_positions_A": [[1.53, 1.95, 7.5], [6.15, 1.13, 7.27], [6.15, 0.0, 8.74], [1.54, 3.29, 8.77], [1.54, 2.17, 10.34], [6.15, 1.08, 10.32], [6.15, 0.0, 11.86], [1.54, 3.27, 11.86], [1.54, 2.18, 13.4], [0.0, 1.09, 13.4], [0.0, 0.0, 14.94], [1.54, 3.26, 14.94], [1.54, 2.18, 16.47], [0.0, 1.09, 16.47], [0.0, 0.0, 18.01], [1.54, 3.26, 18.01], [1.54, 2.16, 19.54], [6.15, 1.07, 19.55], [6.15, 13.03, 21.09], [1.53, 3.27, 21.05], [1.52, 2.18, 22.58], [6.11, 1.13, 22.58], [6.11, 0.01, 24.07], [1.52, 3.2, 24.1], [1.53, 6.3, 7.5], [6.15, 5.48, 7.27], [6.15, 4.35, 8.74], [1.54, 7.64, 8.77], [1.54, 6.52, 10.34], [6.15, 5.43, 10.32], [6.15, 4.35, 11.86], [1.54, 7.62, 11.86], [1.54, 6.53, 13.4], [0.0, 5.44, 13.4], [0.0, 4.35, 14.94], [1.54, 7.61, 14.94], [1.54, 6.53, 16.47], [0.0, 5.44, 16.47], [0.0, 4.35, 18.01], [1.54, 7.61, 18.01], [1.54, 6.54, 19.54], [0.0, 5.46, 19.55], [0.0, 4.35, 21.07], [1.54, 7.62, 21.09], [1.55, 6.47, 22.57], [6.15, 5.4, 22.65], [0.02, 4.25, 24.14], [1.64, 7.44, 24.15], [1.53, 10.65, 7.5], [6.15, 9.83, 7.27], [6.15, 8.7, 8.74], [1.54, 11.99, 8.77], [1.54, 10.87, 10.34], [6.15, 9.79, 10.32], [6.15, 8.7, 11.86], [1.54, 11.97, 11.86], [1.54, 10.88, 13.4], [0.0, 9.79, 13.4], [0.0, 8.7, 14.94], [1.54, 11.96, 14.94], [1.54, 10.88, 16.47], [0.0, 9.79, 16.47], [0.0, 8.7, 18.01], [1.54, 11.96, 18.01], [1.54, 10.88, 19.57], [0.0, 9.78, 19.58], [0.01, 8.71, 21.14], [1.54, 11.95, 21.12], [1.55, 10.94, 22.77], [0.05, 9.78, 22.76], [0.04, 8.53, 24.24], [1.55, 12.2, 24.2], [4.61, 1.95, 7.5], [3.07, 1.13, 7.27], [3.08, 0.0, 8.74], [4.61, 3.29, 8.77], [4.61, 2.17, 10.34], [3.07, 1.08, 10.32], [3.08, 0.0, 11.86], [4.61, 3.27, 11.86], [4.61, 2.18, 13.4], [3.08, 1.09, 13.4], [3.08, 0.0, 14.94], [4.61, 3.26, 14.94], [4.61, 2.18, 16.47], [3.08, 1.09, 16.47], [3.08, 0.0, 18.01], [4.61, 3.26, 18.01], [4.62, 2.16, 19.53], [3.08, 1.08, 19.54], [3.08, 13.03, 21.08], [4.62, 3.29, 21.03], [4.59, 2.22, 22.54], [3.08, 1.15, 22.54], [3.11, 0.08, 24.03], [4.56, 3.27, 24.18], [4.61, 6.3, 7.5], [3.07, 5.48, 7.27], [3.08, 4.35, 8.74], [4.61, 7.64, 8.77], [4.61, 6.52, 10.34], [3.07, 5.43, 10.32], [3.08, 4.35, 11.86], [4.61, 7.62, 11.86], [4.61, 6.53, 13.4], [3.08, 5.44, 13.4], [3.08, 4.35, 14.94], [4.61, 7.61, 14.94], [4.61, 6.53, 16.47], [3.08, 5.44, 16.47], [3.08, 4.35, 18.01], [4.61, 7.61, 18.01], [4.61, 6.55, 19.56], [3.08, 5.45, 19.53], [3.08, 4.35, 21.03], [4.62, 7.62, 21.12], [4.62, 6.51, 22.66], [3.09, 5.4, 22.56], [2.95, 4.35, 24.1], [4.64, 7.57, 24.15], [4.61, 10.65, 7.5], [3.07, 9.83, 7.27], [3.08, 8.7, 8.74], [4.61, 11.99, 8.77], [4.61, 10.87, 10.34], [3.07, 9.79, 10.32], [3.08, 8.7, 11.86], [4.61, 11.97, 11.86], [4.61, 10.88, 13.4], [3.08, 9.79, 13.4], [3.08, 8.7, 14.94], [4.61, 11.96, 14.94], [4.61, 10.88, 16.47], [3.08, 9.79, 16.47], [3.08, 8.7, 18.01], [4.61, 11.96, 18.01], [4.62, 10.87, 19.57], [3.08, 9.78, 19.57], [3.08, 8.71, 21.13], [4.62, 11.93, 21.14], [4.63, 10.83, 22.74], [3.06, 9.8, 22.71], [3.12, 8.61, 24.18], [4.59, 12.02, 24.22], [5.88, 12.8, 50.2], [0.57, 10.61, 49.27], [4.02, 3.45, 48.88], [5.58, 8.34, 49.16], [2.33, 1.67, 49.18], [1.23, 6.55, 48.7], [4.13, -0.08, 48.47], [2.69, 10.97, 47.8], [5.87, 4.6, 47.73], [4.15, 8.98, 47.2], [1.01, 2.46, 47.14], [2.56, 7.12, 46.54], [5.63, 0.56, 46.47], [4.1, 5.18, 45.86], [1.07, 11.64, 45.88], [5.6, 9.71, 45.23], [2.53, 3.19, 45.23], [1.04, 7.79, 44.58], [4.12, 1.26, 44.58], [5.68, 5.79, 43.91], [2.6, 12.31, 43.91], [1.04, 3.84, 43.29], [4.12, 10.37, 43.29], [2.67, 8.39, 42.65], [5.75, 1.86, 42.65], [4.12, 6.4, 42.01], [1.04, 12.93, 42.01], [2.6, 4.46, 41.4], [5.68, 10.98, 41.4], [4.12, 2.46, 40.73], [1.04, 8.98, 40.73], [5.61, 7.03, 40.08], [2.53, 0.51, 40.08], [1.04, 5.08, 39.43], [4.12, 11.61, 39.43], [5.68, 3.08, 38.76], [2.6, 9.61, 38.76], [1.04, 1.14, 38.14], [4.12, 7.66, 38.14], [2.67, 5.68, 37.5], [5.75, 12.21, 37.5], [4.12, 3.7, 36.86], [1.04, 10.23, 36.86], [2.6, 1.75, 36.25], [5.68, 8.28, 36.25], [4.12, 12.81, 35.57], [1.04, 6.28, 35.57], [5.61, 4.33, 34.93], [2.53, 10.86, 34.93], [1.04, 2.38, 34.28], [4.12, 8.9, 34.28], [5.68, 0.38, 33.61], [2.6, 6.91, 33.61], [1.04, 11.48, 32.99], [4.12, 4.96, 32.99], [2.67, 2.98, 32.35], [5.75, 9.5, 32.35], [4.12, 1.0, 31.71], [1.04, 7.52, 31.71], [2.6, 12.1, 31.09], [5.68, 5.57, 31.09], [4.12, 10.1, 30.42], [1.04, 3.58, 30.42], [5.6, 1.67, 29.74], [2.31, 8.38, 29.73], [0.93, 12.65, 29.28], [3.86, 6.45, 29.47], [5.59, 10.89, 28.26], [2.52, 4.28, 28.33], [0.53, 9.22, 26.74], [3.96, 2.25, 27.91], [2.47, 0.29, 27.4], [6.16, 7.1, 28.09], [4.04, 11.56, 26.38], [0.43, 4.93, 26.85], [3.01, 9.33, 26.32], [4.59, 1.84, 25.33], [4.24, 6.97, 26.47], [1.29, 1.9, 25.89], [2.14, 6.13, 25.4]], "largest_force_eV_per_A": 0.016}, "notes_on_the_results": {"warnings": ["Alone, the slab of CdSnP₂ has states deep in its gap, as a face that isn't fully reconstructed does. Its bare levels, the dipole and the work may therefore be far from a real surface's, and so may the line-up where the crystals hardly bond.", "The joined cell has next to no gap in r²SCAN, so the offsets depend on how the states there are filled.", "The joined cell has rearranged, moving an atom of P in CdSnP₂ by 1.6 Å, and another search could end elsewhere."]}, "run_times": ["structure search with the learned potential PET-MAD and D3 (224 atoms): 1,105 s on 16 vCPUs (AMD EPYC).", "r²SCAN+rVV10 potentials and edges of a bulk crystal in our DFT code, 2 runs (2 to 8 atoms): 6 to 12 s each on 16 vCPUs (AMD EPYC, Intel Xeon).", "HSE06 band edges of a bulk crystal in our DFT code, 2 runs (2 to 8 atoms): 8 to 9 s each on 16 vCPUs (AMD EPYC, Intel Xeon).", "r²SCAN+rVV10 relaxation of a slab in our DFT code, 5 runs (80 to 224 atoms): 137 to 4,401 s each on 16 vCPUs (AMD EPYC, Intel Xeon).", "r²SCAN+rVV10 single point of a slab in our DFT code, 5 runs (80 to 224 atoms): 36 to 381 s each on 16 vCPUs (AMD EPYC)."]}